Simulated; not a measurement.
{"reaction": "Ru(cymene) + Si(OH)3(Si(OH)3) → Ru(Si(OH)3)2(cymene)", "site": "Si(OH)3(Si(OH)3) stands for an oxygen vacancy, which is an Si–Si bond. The surface is silica.", "fragment": "Ru(cymene) is a fragment of the precursor Ru(cymene)(chd), and the cost of making it is left out.", "what": "Oxidative addition. It breaks Si–Si, and makes Ru–Si and Ru–Si.", "abbreviations": {"cymene": "p-cymene, C10H14", "chd": "1,3-cyclohexadiene, C6H8"}, "about": "In area-selective deposition, unwanted growth often starts at a few sites or flaws of the surface that should stay bare. This is one first reaction at such a site, of a precursor, a fragment of one, an inhibitor, a co-reactant or a by-product. The second reactant is a small molecule that stands for one site of a surface, and its other groups only cap the bonds that would go on into the solid. It's free in the gas, so it lacks the solid's stiffness, crowding and neighbouring sites, and a cap that bends round and binds can set a value or a trend. Each molecule is taken as a monomer, though some dimerise, as many of Al's do. The entropies and rates are those of two free molecules, so they don't give a chance of sticking to a surface. The reaction was listed by rule, so the same pair may react faster in another way, and its molecules may never have been made. A complex may be held by a cap, and needn't be the lowest. Formulas show which atoms were joined at the start, and no multiple bonds.", "method": {"program": "PySCF 2.15.1, in Gaussian basis sets with density fitting. Elements beyond Kr have scalar-relativistic core potentials, and lighter ones no relativity.", "search": "The learned potential OrbMol-v2 searched each molecule's shapes, conformers and spins. It sought the path from random guesses with the bonds half made, and by drawing the free molecules together, and followed each saddle down on both sides. Isomers of one complex are taken to interconvert freely.", "structures": "The lowest few forms of each molecule and the lowest path's saddles were relaxed in ωB97X-D3(BJ), in def2-TZVP with def2-SVP on C and H. So were that path's intermediates, and the reactants' complex and the deepest one where the potential binds them by over 34 kJ/mol, in one whole spin. That functional also gave the harmonic vibrations (by finite differences), the dipoles, the Mayer bond orders and the Hirshfeld charges, whose free atoms are spherical, spin-restricted Hartree–Fock ones. A structure that is marked as repeated is ωB97X-V's instead, as are its vibrations.", "energies": "Single points on those structures in def2-TZVPD, with no counterpoise correction. ωB97M-V is the main method, and each molecule has the spin that is lowest in it. Open shells are unrestricted, and so is a singlet saddle, pair's complex or molecule with a partly filled d shell, where ωB97X-D3(BJ) finds that lower. Those states were tested for stability only in that functional, from which the others start. The d⁰ molecules of Cr, Ru and Os were tested too, unless a doubt says otherwise, but are taken as open shells only where all four functionals prefer that by 8 kJ/mol or more, since exact exchange favours it. Other singlet molecules are restricted and untested. r²SCAN has no exact exchange, and usually puts barriers too low. Spin–orbit coupling is left out, but for the levels of free O, OH and halogen atoms, which are from separate first-order PBE0 runs in our DFT code.", "thermal_terms": "Ideal gases at 1 bar, of rigid rotors with unscaled harmonic vibrations, each in one conformer. The entropy of modes under about 100 cm⁻¹ is damped by Grimme's formula. All the methods share these terms.", "rates": "Transition-state theory from the free reactants over each saddle, with Eckart's tunnelling. That is in series with their meeting, as hard spheres 5 Å across, and with the products' parting, by detailed balance with such a meeting (or for a single product, with its falling apart at kT/h). They're forward rates, in the limit of high pressure, with any complex in a steady state. An error of 10 kJ/mol changes one eightfold at 300 °C. The shared entropies' error can be tenfold too, and isn't in the spread."}, "known_errors": ["Against measurements on small molecules, ωB97M-V missed three of our five marks. Its reaction enthalpies are off by 7 kJ/mol on average (8%) in 27 cases with no transition metal, which passed, and by 20 (24%) in 14 with one, which missed. Its 16 rates of abstraction are off threefold on average, which passed. Its 12 other rates are off twentyfold, and their changes between like cases by 106%, which missed. The worst are its only two of transition metals: Ti(NMe2)4 with NH3 is ten million times too slow, for no known reason, and Fe(CO)4 with H2, which changes spin, 20,000 times too fast. Its 20 activation energies are off by 7 kJ/mol (42%), which missed. In that order CCSD(T), which lacks that Ti case, is off by 6%, 16%, elevenfold, eightfold and 21%. Four more cases have no calculated rate. Nearly all the rates are of silanes and germanes, and none is of Mo, W, Ru, Rh or Ir, nor of an exchange between centres, a silylation, an addition to an oxo or a transfer of O.", "In 47 random cases with a rate, most of them small, a separate search from other random starts gave one over ten times higher in 1 (2%), by 300,000 times, and over ten times lower in 2.", "DFT refines only the potential's lowest saddle for a stage, unless that fails. ", "No site's model was checked against a measurement on a surface. So a small difference between two sites may be chance."], "molecules": {"Ru(cymene)": {"repeated": "So it was repeated in ωB97X-V, which gave any structure and vibrations here. ", "spin": "triplet", "other_spins_over_it_kJ_mol": {"singlet, as one determinant that mixes spins (⟨S²⟩ is 1.01 in ωB97M-V), so the pure spin's gap can be twice this": {"ωB97M-V": 33.0, "PW6B95-D3(BJ)": 28.9, "PBE0-D3(BJ)": 31.7, "r²SCAN-D4": 36.2}}, "charges_e": ["Ru +0.19"], "dipole_D": 0.45, "symmetry_number": 1}, "Si(OH)3(Si(OH)3)": {"spin": "singlet", "reacting_bonds": ["Si–Si 2.32 Å, order 0.88"], "charges_e": ["Si +0.42"], "dipole_D": 0.12, "symmetry_number": 2}, "Ru(Si(OH)3)2(cymene)": {"spin": "singlet", "reacting_bonds": ["Ru–Si 2.31 Å, order 0.92", "Ru–Si 2.23 Å, order 0.94"], "charges_e": ["Ru +0.17"], "dipole_D": 2.31, "symmetry_number": 1}}, "the_parted_bond_in_the_product": "Si–Si 2.97 Å, order 0.15", "reaction_enthalpy_at_298_K_kJ_mol": {"ωB97M-V": -301.1, "PW6B95-D3(BJ)": -296.2, "PBE0-D3(BJ)": -291.8, "r²SCAN-D4": -315.8, "range": "24.0 kJ/mol, 8% of their mean size", "signs": "agree"}, "of_which_zero_point_kJ_mol": 17.1, "reaction_entropy_at_298_K_J_mol_K": -244.2, "ωB97M-V_reaction_free_energy_at_1_bar_kJ_mol": {"100 °C": -209.5, "200 °C": -184.4, "300 °C": -159.4, "400 °C": -134.4}, "paths": [{"whole_spin": "singlet", "tries": 250, "path": "The lowest found. A lower one may exist.", "stages": [{"saddle_between": "the reactants' complex and the product, by descents in DFT", "imaginary_mode_cm-1": "207i", "enthalpy_over_the_free_reactants_at_298_K_kJ_mol": {"signs": "agree"}, "of_which_zero_point_kJ_mol": 9.2, "entropy_at_298_K_J_mol_K": -239.5, "parting": ["Si–Si 2.35 Å, order 0.74"], "forming": ["Ru–Si 2.58 Å, order 0.34", "Ru–Si 2.54 Å, order 0.60"], "other_bonds_between_the_two": ["Ru–O 2.29 Å, order 0.22"], "charge_on_the_first_reactants_atoms_e": 0.25, "structure_Å": "Ru 0.00 0.00 0.00; C -0.42 2.17 -2.38; H -1.46 2.41 -2.13; H 0.24 2.87 -1.85; H -0.29 2.32 -3.47; C -0.09 0.74 -2.00; C -1.07 -0.31 -2.20; H -2.04 -0.06 -2.65; C -0.82 -1.56 -1.70; H -1.58 -2.35 -1.74; C 0.43 -1.81 -1.00; C 0.62 -3.17 -0.34; H -0.34 -3.39 0.16; C 1.71 -3.19 0.73; H 1.68 -4.14 1.29; H 2.72 -3.10 0.29; H 1.60 -2.36 1.45; C 0.87 -4.24 -1.40; H 0.07 -4.27 -2.15; H 0.95 -5.24 -0.94; H 1.82 -4.04 -1.93; C 1.53 -0.90 -1.16; H 2.54 -1.18 -0.86; C 1.26 0.40 -1.65; H 2.03 1.17 -1.67; O -2.02 1.19 1.26; H -2.09 2.10 0.95; Si -0.76 0.90 2.30; O -1.12 1.20 3.87; H -0.43 1.75 4.28; O -0.70 -0.78 2.03; H -0.07 -1.27 2.58; Si 1.39 1.47 1.53; O 2.67 0.41 1.75; H 2.66 -0.27 1.06; O 1.60 2.66 0.37; H 1.87 3.49 0.79; O 1.69 2.37 2.96; H 2.60 2.28 3.27"}]}, {"whole_spin": "triplet", "tries": 220, "path": "The lowest found. A lower one may exist.", "stages": [{"no_barrier": "On the potential the free reactants can fall together into the product with no barrier. ωB97X-D3(BJ) single points at 25 places on that approach, from -38 to -245 kJ/mol over those molecules in their lowest spins, show none over 4 kJ/mol, though one between two of them wouldn't show, and that functional and basis tend to bind more than ωB97M-V does."}], "lowest_complexes_found": [{"what": "the reactants' complex", "enthalpy_over_the_free_reactants_at_298_K_kJ_mol": {"ωB97M-V": -90.8, "PW6B95-D3(BJ)": -92.9, "PBE0-D3(BJ)": -91.0, "r²SCAN-D4": -106.5, "range": "15.7 kJ/mol, 16% of their mean size", "signs": "agree"}, "entropy_at_298_K_J_mol_K": -202.4, "parting": ["Si–Si 2.32 Å, order 0.87"], "forming": ["Ru–Si 3.52 Å, order 0.05", "Ru–Si 3.01 Å, order 0.09"], "other_bonds_between_the_two": ["Ru–O 2.25 Å, order 0.24"], "charge_on_the_first_reactants_atoms_e": 0.07, "spin_on_them": 1.86}]}], "rates": {"whole_spin": "triplet", "no_saddle": "The methods enter only by the reaction's free energy, so their agreement says nothing of the rate's error.", "°C": [100, 200, 300, 400], "log10_rate_constant_cm3_per_molecule_and_s": {"hard spheres": [-9.6, -9.6, -9.6, -9.5]}, "ωB97M-V_log10_chance_per_collision": [0.0, 0.0, 0.0, 0.0], "ωB97M-V_limited_at_300_°C_by": "the reactants' meeting, so this is only a ceiling, and the need to line up can make the real rate far lower"}, "doubts": ["Some of these results are doubtful; see the notes after them."], "notes_on_the_results": {"doubts": ["In the product the new group has bent back and binds the metal again (Ru–O 2.26 Å, order 0.41), which lowers its enthalpy and entropy. A surface may not allow that, unless it's by a neighbouring group of the site itself.", "The rate is the triplet path's, which the products in their lowest spins can reach only by a change of spin. That crossing wasn't calculated, and can make it far slower, unless they can first form in that spin at little cost."]}, "run_times": ["search over shapes, conformers and spins, with the learned potential OrbMol-v2, 2 runs (25 to 39 atoms): 196 to 710 s each on 16 vCPUs (AMD EPYC).", "ωB97X-D3(BJ) relaxations and vibrations, and single points in four functionals, in PySCF (25 atoms): 4,987 s on 16 vCPUs (AMD EPYC).", "search over shapes, conformers and spins, with the learned potential OrbMol-v2 (14 atoms): 56 s on 4 vCPUs (AMD EPYC).", "ωB97X-D3(BJ) relaxations and vibrations, and single points in four functionals, in PySCF (14 atoms): 511 s on 8 vCPUs (AMD EPYC).", "ωB97X-D3(BJ) relaxations and vibrations, and single points in four functionals, in PySCF (39 atoms): 20,023 s on 32 vCPUs (AMD EPYC).", "search for a reaction's path, with the learned potential OrbMol-v2, 2 runs (39 atoms): 3,401 to 4,943 s each on 16 vCPUs (AMD EPYC).", "ωB97X-D3(BJ) single points along a path, and a saddle search from its top, in PySCF (39 atoms): 27,567 s on 32 vCPUs (AMD EPYC).", "ωB97X-D3(BJ) single points along a path, in PySCF (39 atoms): 7,258 s on 32 vCPUs (AMD EPYC).", "ωB97X-D3(BJ) relaxation of a complex, its vibrations, and single points in four functionals, in PySCF (39 atoms): 22,746 s on 32 vCPUs (AMD EPYC).", "ωB97X-V relaxations and vibrations, and single points in four functionals, in PySCF (25 atoms): 3,333 s on 32 vCPUs (Intel Xeon)."]}